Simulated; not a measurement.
{"material": "amorphous Ge₃N₄ on Ge(001), slab 1 of 3", "what": "A dielectric film's permittivity, and the inverse capacitance of its ideal interface, calculated in r²SCAN+rVV10", "check_against_measurements": "Neither the interface capacitance nor the permittivity was checked against measurements on such a channel. On six capacitors the same method's interface capacitance failed its check, doing worse than guessing. So it is only this model interface's, and shouldn't be taken for a real device's.", "starting_cell": "A slab has 20 Å of the channel, at r²SCAN's lattice from VASP, under 14 Å of the insulator, in a cell of 65 Å² with vacuum on both sides. Hydrogen closes the channel's back, and one of its deep planes is held. The film is one small network of tetrahedra, which stands in for the glass but repeats with the cell. Its own bonds all join a cation to an anion, hydrogen closes its top, and the interface is abrupt, with no interlayer. By our own rule, the channel's 8 cut bonds go to the film's anions. 16 networks were annealed by switching bonds under a model of springs. The learned potential PET-MAD relaxed 12 of low energy, of which 10 kept their bonds. r²SCAN in our DFT code (PAW, 500 eV) relaxed the lowest 3 of those to 0.04 eV/Å. The runs that made it aren't among those below.", "relaxation": "r²SCAN+rVV10 in our DFT code relaxed that cell again, to 0.01 eV/Å, on r²SCAN's lattice, at which it leaves the channel in slight tension (about 0.6% in Ge), with no spin and with only its lowest 3 Å held. No atom moved more than 0.39 Å. It wasn't searched for unstable modes.", "warnings": ["The channel is only about 2 to 3 nm thick, so it is a quantum well and not a wafer's inversion layer. The inverse capacitance includes the carriers' depth in it, and so depends on its thickness, on their sign and density, and on whether the interface holds them. In many such cells they spread through the whole well.", "The k-mesh is too coarse to resolve the subbands away from Γ, or any other valleys, and there is no spin–orbit coupling. Neither effect was tested.", "So small a cell of a glass gives only rough values."], "definitions": "The permittivity is along the film's normal. For a film of thickness t, 1/C per area is t/(ε ε₀) plus this one interface's inverse capacitance, and a capacitor's other interface adds its own. t counts from an arbitrary plane between the two sides, at the height 27.49 Å in the structure below, and each Å by which that plane is moved into the film adds 11.29/ε m²/F. A negative value only means that the film acts thinner than t. The added oxide thickness is the same quantity in Å of SiO₂. The channel's quantum capacitance is left out, and is a further term in series, which can be far larger.", "with_relaxed_ions": {"method": "r²SCAN+rVV10, on 3×3 k-points with 0.026 eV of Fermi–Dirac smearing. A charged sheet over the film draws in 3×10¹² holes per cm², and the values come from a straight line through the potential's change in the film. The ions relax in its field, at 0 K, with the film free along its normal and in shear but clamped in its plane. Constant forces cancel those that the first relaxation left.", "program": "Our DFT code (PAW, 500 eV)", "known_error": "The inverse capacitance depends on the model by several m²/F. Two of CaF₂ on Si(111), with 20 and 30 Å of Si, differ by 3.2. Four of SiO₂ on Si(001), with different bonding, were nearly 5 apart in a trial, which missed our bar of 2.9. The permittivity's error is unknown here. In thicker, unstrained crystalline films on metals it was a median of 4% from measurements, but four of five above 30 were 18 to 110% too high.", "warnings": ["Some of these results are doubtful; see the notes after them."], "why_null": "The film is too thin or uneven for one permittivity, which varies by 11% in its middle.", "errors_from_the_lines_bend_and_any_leak_alone": {"permittivity": 1.0, "inverse_capacitance_m2_per_F": 1.0}, "static_permittivity": null, "inverse_interface_capacitance_m2_per_F": 0.9, "added_oxide_thickness_A": 0.3, "notes_on_the_results": {"warnings": ["The gate stack's results may be inaccurate because the permittivity varies by 10.8% near the middle of the film. Use a thicker film of one material."]}}, "with_frozen_ions": {"method": "r²SCAN+rVV10, on 3×3 k-points with 0.026 eV of Fermi–Dirac smearing. A charged sheet over the film draws in 3×10¹² holes per cm², and the values come from a straight line through the potential's change in the film. The ions are frozen.", "program": "Our DFT code (PAW, 500 eV)", "known_error": "The inverse capacitance depends on the model by several m²/F. Two of CaF₂ on Si(111), with 20 and 30 Å of Si, differ by 3.2. Four of SiO₂ on Si(001), with different bonding, were nearly 5 apart in a trial, which missed our bar of 2.9. The permittivity's error is unknown here. In thicker, unstrained crystalline films on metals it was 5% too high on average.", "warnings": ["Some of these results are doubtful; see the notes after them."], "why_null": "The film is too thin or uneven for one permittivity, which varies by 6% in its middle.", "errors_from_the_lines_bend_and_any_leak_alone": {"permittivity": 0.3, "inverse_capacitance_m2_per_F": 1.0}, "electronic_permittivity": null, "inverse_interface_capacitance_m2_per_F": 1.1, "added_oxide_thickness_A": 0.4, "notes_on_the_results": {"warnings": ["The gate stack's results may be inaccurate because the permittivity varies by 5.6% near the middle of the film. Use a thicker film of one material."]}}, "structure": {"about": "As relaxed above.", "cell_in_the_plane_A": [[8.033, 0.0], [0.0, 8.033]], "symbols": "Ge Ge Ge Ge Ge Ge Ge Ge Ge Ge Ge Ge Ge Ge Ge Ge Ge Ge Ge Ge Ge Ge Ge Ge Ge Ge Ge Ge Ge Ge Ge Ge Ge Ge Ge Ge Ge Ge Ge Ge Ge Ge Ge Ge Ge Ge Ge Ge Ge Ge Ge Ge Ge Ge Ge Ge Ge Ge Ge Ge H H H H H H H H Ge Ge Ge Ge Ge Ge Ge Ge Ge Ge Ge Ge Ge Ge Ge Ge Ge Ge Ge Ge Ge Ge Ge Ge Ge Ge Ge Ge Ge N N N N N N N N N N N N N N N N N N N N N N N N N N N N N N N N N N N N N N N N N H H H H H H H H H", "positions_A": "7.63 4.01 27.12; 0.40 0.13 27.03; 3.84 7.77 27.02; 4.25 4.08 27.20; 7.95 6.06 25.83; 0.04 2.09 25.61; 4.01 5.88 25.54; 4.02 1.95 25.91; 1.91 5.96 24.33; 2.10 2.08 24.32; 6.05 6.05 24.26; 5.98 1.98 24.35; 2.02 4.02 22.85; 2.00 8.03 22.98; 6.00 0.02 22.88; 6.05 4.00 22.92; 8.03 3.97 21.48; 8.04 0.02 21.52; 3.98 8.03 21.51; 4.05 4.05 21.49; 8.04 6.02 20.13; 8.03 1.99 20.07; 4.02 6.04 20.08; 4.01 2.01 20.11; 2.00 6.02 18.70; 2.02 2.01 18.68; 6.04 6.04 18.69; 6.01 2.00 18.69; 2.01 4.02 17.28; 2.01 8.03 17.28; 6.03 8.03 17.27; 6.02 4.02 17.30; 8.03 4.02 15.88; 8.04 8.04 15.87; 4.02 8.03 15.87; 4.02 4.02 15.88; 8.03 6.02 14.47; 8.03 2.01 14.47; 4.02 6.02 14.47; 4.02 2.01 14.48; 2.01 6.02 13.06; 2.01 2.01 13.07; 6.03 6.02 13.06; 6.02 2.01 13.07; 2.01 4.02 11.66; 2.01 8.03 11.66; 6.02 8.03 11.66; 6.03 4.02 11.66; 0.00 4.02 10.25; 0.00 8.03 10.26; 4.02 8.03 10.26; 4.02 4.02 10.25; 8.03 6.02 8.85; 8.03 2.01 8.85; 4.02 6.02 8.85; 4.02 2.01 8.85; 2.01 6.02 7.47; 2.01 2.01 7.47; 6.02 6.02 7.47; 6.02 2.01 7.47; 2.01 4.83 6.50; 2.01 7.22 6.50; 2.01 3.21 6.50; 2.01 0.81 6.50; 6.02 4.83 6.50; 6.02 7.22 6.50; 6.02 0.81 6.50; 6.02 3.21 6.50; 1.69 3.34 34.66; 4.52 5.96 29.51; 4.59 2.22 33.73; 1.63 4.75 37.08; 4.24 4.82 35.21; 5.94 0.45 29.32; 5.01 7.40 34.55; 3.16 2.24 30.78; 0.40 2.11 29.41; 7.19 6.91 36.53; 3.00 0.11 39.22; 5.46 6.13 39.19; 0.33 3.54 31.95; 5.93 1.05 38.50; 7.58 3.79 39.22; 2.07 7.66 29.61; 5.67 5.05 32.50; 4.69 7.88 31.76; 4.53 3.56 38.02; 4.19 2.37 40.90; 2.57 5.05 39.89; 7.71 0.99 34.14; 0.59 1.67 37.22; 5.84 3.39 29.77; 7.05 5.31 42.02; 1.72 6.70 34.69; 3.41 1.17 36.34; 1.74 4.75 29.58; 7.94 6.78 31.68; 5.19 3.91 33.84; 7.51 3.83 41.05; 1.71 1.25 30.29; 0.56 7.55 33.36; 4.95 1.92 37.18; 6.06 4.53 38.47; 5.14 4.74 30.75; 2.06 3.78 31.14; 6.39 7.72 30.98; 5.82 6.13 35.51; 4.69 1.96 29.56; 3.92 1.45 32.23; 3.59 7.19 30.47; 4.74 6.55 32.97; 7.52 5.13 32.37; 0.49 2.57 33.51; 0.88 6.36 30.10; 7.83 0.60 35.95; 0.83 3.62 28.45; 6.40 7.36 38.16; 5.85 0.94 34.07; 3.30 4.92 28.62; 1.09 4.74 38.81; 5.88 6.22 40.97; 2.12 7.85 27.79; 2.49 5.03 34.35; 3.24 2.39 34.98; 0.83 6.19 36.26; 0.89 3.25 36.32; 2.25 1.00 37.74; 5.18 7.21 28.24; 4.63 0.89 39.87; 3.61 3.55 39.62; 1.59 0.04 40.37; 7.54 2.00 38.70; 3.60 6.41 39.14; 7.28 2.72 30.69; 7.47 0.91 28.45; 3.53 4.59 36.89; 5.97 4.08 28.03; 3.32 7.65 35.28; 5.61 7.13 41.32; 0.14 3.21 41.49; 0.86 0.73 40.17; 1.80 0.00 41.35; 2.22 5.20 41.36; 3.01 2.04 41.82; 5.40 2.80 41.70; 0.23 6.18 42.40; 6.36 4.84 43.30"}, "run_times": ["r²SCAN+rVV10 relaxation of the stack in our DFT code (147 atoms): 327 s on 32 vCPUs (AMD EPYC).", "r²SCAN+rVV10 gating of the stack with frozen ions in our DFT code (147 atoms): 696 s on 16 vCPUs (AMD EPYC).", "r²SCAN+rVV10 gating of the stack with relaxed ions in our DFT code (147 atoms): 1,397 s on 32 vCPUs (AMD EPYC)."]}